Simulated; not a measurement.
{"series": "Reactions with SiH3N(CH3)2 in the gas: exchange of ligands, by its Si–N(CH3)2, at a precursor's H", "what_changes": "the precursor, which may be a fragment of one or the product of its earlier exchanges, and may never have been made", "about": "These values are gathered from the members' own records, and the series may have further members that aren't given here. A pair of members is compared in the methods that have both. The methods disagree on it if two put it in opposite orders, each by more than any stated margin, and it's otherwise too close to tell if one is within that margin. Signs are counted likewise. A percentage is null where the mean size is within the margin. Agreement between methods doesn't show that they're right.", "quantities": [{"quantity": "the reaction's enthalpy at 298 K, in kJ/mol", "methods_and_checks": ["Single points in def2-TZVPD in PySCF, on ωB97X-D3(BJ) structures (or in a few cases ωB97X-V's) that the learned potential OrbMol-v2 proposed, with harmonic thermal terms. Each is one reaction of free molecules in the gas, which was listed by rule, and the pair may react faster in another way. Against measurements on small molecules, ωB97M-V missed three of our five marks. Its reaction enthalpies are off by 7 kJ/mol on average (8%) in 27 cases with no transition metal, which passed, and by 20 (24%) in 14 with one, which missed. Its 16 rates of abstraction are off threefold on average, which passed. Its 12 other rates are off twentyfold, and their changes between like cases by 106%, which missed. The worst are its only two of transition metals: Ti(NMe2)4 with NH3 is ten million times too slow, for no known reason, and Fe(CO)4 with H2, which changes spin, 20,000 times too fast. Its 20 activation energies are off by 7 kJ/mol (42%), which missed. In that order CCSD(T), which lacks that Ti case, is off by 6%, 16%, elevenfold, eightfold and 21%. Four more cases have no calculated rate. Nearly all the rates are of silanes and germanes, and none is of Mo, W, Ru, Rh or Ir, nor of an exchange between centres, a silylation, an addition to an oxo or a transfer of O."], "members": [{"member": "GeH4 + SiH3N(CH3)2 → GeH3N(CH3)2 + SiH4", "ωB97M-V": 46.3, "PW6B95-D3(BJ)": 46.6, "PBE0-D3(BJ)": 45.7, "r²SCAN-D4": 45.7}, {"member": "IrH(CO)4 + SiH3N(CH3)2 → Ir(N(CH3)2)(CO)4 + SiH4", "ωB97M-V": 147.3, "PW6B95-D3(BJ)": 142.5, "PBE0-D3(BJ)": 146.5, "r²SCAN-D4": 137.6}, {"member": "MoH2(EtCp)2 + SiH3N(CH3)2 → MoH(N(CH3)2)(EtCp)2 + SiH4 (EtCp is ethylcyclopentadienyl, C7H9)", "note": "Its own record has doubts.", "ωB97M-V": 78.6, "PW6B95-D3(BJ)": 71.2, "PBE0-D3(BJ)": 79.4, "r²SCAN-D4": 69.6}, {"member": "MoH2Cp2 + SiH3N(CH3)2 → MoH(N(CH3)2)Cp2 + SiH4 (Cp is cyclopentadienyl, C5H5)", "note": "Its own record has doubts.", "ωB97M-V": 88.6, "PW6B95-D3(BJ)": 82.0, "PBE0-D3(BJ)": 87.4, "r²SCAN-D4": 78.4}, {"member": "MoHCp(CO)3 + SiH3N(CH3)2 → Mo(N(CH3)2)Cp(CO)3 + SiH4 (Cp is cyclopentadienyl, C5H5)", "note": "Its own record has doubts.", "ωB97M-V": 124.8, "PW6B95-D3(BJ)": 115.6, "PBE0-D3(BJ)": 123.5, "r²SCAN-D4": 109.7}, {"member": "NbH3Cp2 + SiH3N(CH3)2 → NbH2(N(CH3)2)Cp2 + SiH4 (Cp is cyclopentadienyl, C5H5)", "ωB97M-V": 77.9, "PW6B95-D3(BJ)": 69.9, "PBE0-D3(BJ)": 75.9, "r²SCAN-D4": 68.4}, {"member": "RhH(CO)4 + SiH3N(CH3)2 → Rh(N(CH3)2)(CO)4 + SiH4", "note": "Its own record has doubts.", "ωB97M-V": 145.7, "PW6B95-D3(BJ)": 140.0, "PBE0-D3(BJ)": 145.9, "r²SCAN-D4": 134.9}, {"member": "SiH(N(CH3)2)3 + SiH3N(CH3)2 → Si(N(CH3)2)4 + SiH4", "note": "Its own record has doubts.", "ωB97M-V": -31.8, "PW6B95-D3(BJ)": -31.1, "PBE0-D3(BJ)": -28.2, "r²SCAN-D4": -29.4}, {"member": "SiH2Cl2 + SiH3N(CH3)2 → SiHCl2N(CH3)2 + SiH4", "note": "Its own record has doubts.", "ωB97M-V": -33.7, "PW6B95-D3(BJ)": -32.9, "PBE0-D3(BJ)": -33.3, "r²SCAN-D4": -34.0}, {"member": "SiH2I2 + SiH3N(CH3)2 → SiHI2N(CH3)2 + SiH4", "note": "Its own record has doubts.", "ωB97M-V": -29.2, "PW6B95-D3(BJ)": -28.7, "PBE0-D3(BJ)": -29.2, "r²SCAN-D4": -29.2}, {"member": "SiH3N(CH3)2 + SiH3N(CH3)2 → SiH2(N(CH3)2)2 + SiH4", "ωB97M-V": -26.3, "PW6B95-D3(BJ)": -26.4, "PBE0-D3(BJ)": -26.3, "r²SCAN-D4": -26.9}, {"member": "SiHCl3 + SiH3N(CH3)2 → SiCl3N(CH3)2 + SiH4", "note": "Its own record has doubts.", "ωB97M-V": -33.1, "PW6B95-D3(BJ)": -31.6, "PBE0-D3(BJ)": -32.0, "r²SCAN-D4": -32.3}, {"member": "TaH3Cp2 + SiH3N(CH3)2 → TaH2(N(CH3)2)Cp2 + SiH4 (Cp is cyclopentadienyl, C5H5)", "ωB97M-V": 64.3, "PW6B95-D3(BJ)": 57.9, "PBE0-D3(BJ)": 64.9, "r²SCAN-D4": 58.8}, {"member": "WH2Cp2 + SiH3N(CH3)2 → WH(N(CH3)2)Cp2 + SiH4 (Cp is cyclopentadienyl, C5H5)", "note": "Its own record has doubts.", "ωB97M-V": 74.5, "PW6B95-D3(BJ)": 69.8, "PBE0-D3(BJ)": 74.6, "r²SCAN-D4": 68.2}], "agreement": {"margin": 4.0, "all methods": {"on_each_member's_sign": {"agree": 14, "disagree": 0}, "on_each_pair's_order": {"agree": 80, "disagree": 0, "too_close_to_tell": 11}}, "PW6B95-D3(BJ) against ωB97M-V": {"on_each_member's_sign": {"agree": 14, "disagree": 0}, "on_each_pair's_order": {"agree": 81, "disagree": 0, "too_close_to_tell": 10}, "mean_difference": -3.51, "mean_absolute_difference_as_percent_of_the_mean_size": 5.7, "mean_absolute_difference_in_changes_between_members_as_percent_of_their_mean_size": 5.7}, "PBE0-D3(BJ) against ωB97M-V": {"on_each_member's_sign": {"agree": 14, "disagree": 0}, "on_each_pair's_order": {"agree": 81, "disagree": 0, "too_close_to_tell": 10}, "mean_difference": 0.0643, "mean_absolute_difference_as_percent_of_the_mean_size": 1.3, "mean_absolute_difference_in_changes_between_members_as_percent_of_their_mean_size": 1.8}, "r²SCAN-D4 against ωB97M-V": {"on_each_member's_sign": {"agree": 14, "disagree": 0}, "on_each_pair's_order": {"agree": 80, "disagree": 0, "too_close_to_tell": 11}, "mean_difference": -5.31, "mean_absolute_difference_as_percent_of_the_mean_size": 8.1, "mean_absolute_difference_in_changes_between_members_as_percent_of_their_mean_size": 8.1}}}, {"quantity": "the enthalpy of the fastest path's highest saddle over the free reactants at 298 K, in kJ/mol", "methods_and_checks": ["Single points in def2-TZVPD in PySCF, on ωB97X-D3(BJ) structures (or in a few cases ωB97X-V's) that the learned potential OrbMol-v2 proposed, with harmonic thermal terms. Each is one reaction of free molecules in the gas, which was listed by rule, and the pair may react faster in another way. Against measurements on small molecules, ωB97M-V missed three of our five marks. Its reaction enthalpies are off by 7 kJ/mol on average (8%) in 27 cases with no transition metal, which passed, and by 20 (24%) in 14 with one, which missed. Its 16 rates of abstraction are off threefold on average, which passed. Its 12 other rates are off twentyfold, and their changes between like cases by 106%, which missed. The worst are its only two of transition metals: Ti(NMe2)4 with NH3 is ten million times too slow, for no known reason, and Fe(CO)4 with H2, which changes spin, 20,000 times too fast. Its 20 activation energies are off by 7 kJ/mol (42%), which missed. In that order CCSD(T), which lacks that Ti case, is off by 6%, 16%, elevenfold, eightfold and 21%. Four more cases have no calculated rate. Nearly all the rates are of silanes and germanes, and none is of Mo, W, Ru, Rh or Ir, nor of an exchange between centres, a silylation, an addition to an oxo or a transfer of O."], "members": [{"member": "GeH4 + SiH3N(CH3)2 → GeH3N(CH3)2 + SiH4", "ωB97M-V": 139.8, "PW6B95-D3(BJ)": 135.6, "PBE0-D3(BJ)": 127.1, "r²SCAN-D4": 127.8}, {"member": "MoH2(EtCp)2 + SiH3N(CH3)2 → MoH(N(CH3)2)(EtCp)2 + SiH4 (EtCp is ethylcyclopentadienyl, C7H9)", "note": "Its own record has doubts.", "ωB97M-V": 213.8, "PW6B95-D3(BJ)": 198.5, "PBE0-D3(BJ)": 205.5, "r²SCAN-D4": 197.7}, {"member": "MoH2Cp2 + SiH3N(CH3)2 → MoH(N(CH3)2)Cp2 + SiH4 (Cp is cyclopentadienyl, C5H5)", "note": "Its own record has doubts.", "ωB97M-V": 236.3, "PW6B95-D3(BJ)": 216.5, "PBE0-D3(BJ)": 222.8, "r²SCAN-D4": 212.8}, {"member": "MoHCp(CO)3 + SiH3N(CH3)2 → Mo(N(CH3)2)Cp(CO)3 + SiH4 (Cp is cyclopentadienyl, C5H5)", "note": "Its own record has doubts.", "ωB97M-V": 242.4, "PW6B95-D3(BJ)": 228.9, "PBE0-D3(BJ)": 233.0, "r²SCAN-D4": 222.3}, {"member": "NbH3Cp2 + SiH3N(CH3)2 → NbH2(N(CH3)2)Cp2 + SiH4 (Cp is cyclopentadienyl, C5H5)", "ωB97M-V": 150.6, "PW6B95-D3(BJ)": 126.5, "PBE0-D3(BJ)": 145.5, "r²SCAN-D4": 144.3}, {"member": "SiH2Cl2 + SiH3N(CH3)2 → SiHCl2N(CH3)2 + SiH4", "note": "Its own record has doubts.", "ωB97M-V": 68.3, "PW6B95-D3(BJ)": 63.6, "PBE0-D3(BJ)": 57.6, "r²SCAN-D4": 61.5}, {"member": "SiH2I2 + SiH3N(CH3)2 → SiHI2N(CH3)2 + SiH4", "note": "Its own record has doubts.", "ωB97M-V": 70.0, "PW6B95-D3(BJ)": 62.5, "PBE0-D3(BJ)": 57.6, "r²SCAN-D4": 65.7}, {"member": "SiH3N(CH3)2 + SiH3N(CH3)2 → SiH2(N(CH3)2)2 + SiH4", "ωB97M-V": 68.6, "PW6B95-D3(BJ)": 64.8, "PBE0-D3(BJ)": 58.3, "r²SCAN-D4": 61.5}, {"member": "SiHCl3 + SiH3N(CH3)2 → SiCl3N(CH3)2 + SiH4", "note": "Its own record has doubts.", "ωB97M-V": 77.8, "PW6B95-D3(BJ)": 72.3, "PBE0-D3(BJ)": 66.6, "r²SCAN-D4": 72.0}, {"member": "TaH3Cp2 + SiH3N(CH3)2 → TaH2(N(CH3)2)Cp2 + SiH4 (Cp is cyclopentadienyl, C5H5)", "ωB97M-V": 129.8, "PW6B95-D3(BJ)": 109.6, "PBE0-D3(BJ)": 129.4, "r²SCAN-D4": 130.9}, {"member": "WH2Cp2 + SiH3N(CH3)2 → WH(N(CH3)2)Cp2 + SiH4 (Cp is cyclopentadienyl, C5H5)", "note": "Its own record has doubts.", "ωB97M-V": 237.8, "PW6B95-D3(BJ)": 219.1, "PBE0-D3(BJ)": 224.5, "r²SCAN-D4": 217.1}], "agreement": {"margin": 4.0, "all methods": {"on_each_member's_sign": {"agree": 11, "disagree": 0}, "on_each_pair's_order": {"agree": 49, "disagree": 1, "too_close_to_tell": 5}}, "PW6B95-D3(BJ) against ωB97M-V": {"on_each_member's_sign": {"agree": 11, "disagree": 0}, "on_each_pair's_order": {"agree": 50, "disagree": 1, "too_close_to_tell": 4}, "mean_difference": -12.5, "mean_absolute_difference_as_percent_of_the_mean_size": 8.4, "mean_absolute_difference_in_changes_between_members_as_percent_of_their_mean_size": 10.5}, "PBE0-D3(BJ) against ωB97M-V": {"on_each_member's_sign": {"agree": 11, "disagree": 0}, "on_each_pair's_order": {"agree": 50, "disagree": 0, "too_close_to_tell": 5}, "mean_difference": -9.75, "mean_absolute_difference_as_percent_of_the_mean_size": 6.6, "mean_absolute_difference_in_changes_between_members_as_percent_of_their_mean_size": 5.1}, "r²SCAN-D4 against ωB97M-V": {"on_each_member's_sign": {"agree": 11, "disagree": 0}, "on_each_pair's_order": {"agree": 50, "disagree": 0, "too_close_to_tell": 5}, "mean_difference": -11.1, "mean_absolute_difference_as_percent_of_the_mean_size": 7.6, "mean_absolute_difference_in_changes_between_members_as_percent_of_their_mean_size": 11.0}}}]}